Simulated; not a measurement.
{"formula": "Ti5NbRh4", "space_group": "P4/mmm", "property": "Bader charges", "method": {"name": "r²SCAN, with Bader's analysis of the density", "program": "our DFT code", "known_error": "In our tests on over 100 crystals, our DFT code's and VASP's mean charges of an element differed by 0.01 e in the median, and by about 0.3 e at most, in perchlorates, where our DFT code's match a calculation with all the electrons."}, "notes": ["Sites are numbered by element in the order of the structure's list, and are given only where an element's atoms differ by 0.05 e or more.", "A Bader charge is not an oxidation state: in a salt it's usually smaller, and in an alloy it also counts how the atoms share the space.", "Our own script averages the atoms' charges, and gives any maximum of the density on a bond between two like atoms of a non-metal or metalloid to those atoms.", "Electrons between the atoms, as in an electride, count as an atom's unless the density has a maximum there."], "values": {"mean_charges_e": {"Ti": 1.31, "Nb": -0.64, "Rh": -1.48}, "charges_of_unlike_sites_e": {"Ti1": 1.45, "Ti2": 1.47, "Ti3": 1.08, "Rh1": -1.45, "Rh2": -1.51}, "mean_basin_volumes_Å3": {"Ti": 10.1, "Nb": 20.4, "Rh": 20.3}}, "structure": {"cell": {"a": 3.138, "c": 15.463}, "sites": [["Ti", "1a", 0, 0, 0], ["Ti", "2g", 0, 0, 0.1946], ["Ti", "2g", 0, 0, 0.3926], ["Nb", "1d", 0.5, 0.5, 0.5], ["Rh", "2h", 0.5, 0.5, 0.0968], ["Rh", "2h", 0.5, 0.5, 0.2886]], "relaxed_in": "r²SCAN", "starting_structure": "a guess, made by putting other elements into a known structure and scaling its cell"}, "ground_state": {"method": "r²SCAN", "program": "our DFT code", "energy_above_hull_meV_per_atom": 50, "magnetic_order": "none"}, "run_times": {"this_property": ["Our DFT code, r²SCAN single point with Bader charges (10 atoms, 576 k-points): 16 s on 4 vCPUs (AMD EPYC)."]}}